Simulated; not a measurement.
{"formula": "Fr2LiGdI6", "space_group": "Fm-3m", "property": "effective masses", "method": {"name": "r²SCAN+rVV10 without spin–orbit coupling or phonons, as the bare bands' conductivity masses, averaged over each edge's carriers at 300 K", "program": "The DFT code and BoltzTraP2 26.3.1", "known_error": "We have no test on magnets or on bands as narrow as its electrons', whose masses depend strongly on the functional, and whose real carriers often hop as small polarons."}, "notes": ["The distance to the next band is the least at one k-point, among the states within 0.1 eV of the edge.", "A density-of-states mass is that of one band with both spins which would hold as many carriers.", "Spin–orbit coupling on its heavy atoms can change the masses markedly.", "Spin–orbit coupling splits a degenerate valence top, and in our tests on nine cubic crystals made the holes' density-of-states mass 1.8 times lighter.", "The moments are held in their order, which a real crystal may have lost at 300 K. Another order, even of nearly the same energy, can halve or double a heavy mass.", "Values are capped at 50 mₑ. A heavier mass is only rough, and the interpolation's noise can make it far too light.", "The remaining notes are on the crystal's structure and ground state.", "Nearly all the compounds of Fr from which the hull is built are copies of like elements' compounds, so a missing competing phase is likelier than usual.", "The gap of a halide in r²SCAN+rVV10 is typically 25 to 35% too narrow, by our tests.", "With spin–orbit coupling a gap in r²SCAN+rVV10 is usually too narrow, so it needn't be nearer the real one than the gap without.", "r²SCAN+rVV10 can choose the wrong magnetic order, or give one to a crystal that really has none."], "caution": "Some of these results are doubtful; see the notes after them.", "structure": {"cell": {"a": 11.939}, "sites": [["Fr", "8c", 0.25, 0.25, 0.25], ["Li", "4a", 0, 0, 0], ["Gd", "4b", 0.5, 0.5, 0.5], ["I", "24e", 0.2467, 0, 0]], "relaxed_in": "r²SCAN+rVV10", "starting_structure": "a guess, made by putting other elements into another crystal's structure, with its cell estimated from like compounds, by learned potentials and a fit to DFT's volumes"}, "values": {"electron_mass_mₑ": "over 50", "electron_density_of_states_mass_mₑ": 26, "effective_density_of_conduction_states_at_300_K_per_cm3": 3.4e+21, "conduction_bottom_at": "Γ", "distance_to_the_next_conduction_band_of_its_spin_eV": 0.04, "distance_to_the_conduction_bottom_of_the_other_spin_eV": 0.7, "hole_mass_mₑ": 1.2, "hole_density_of_states_mass_mₑ": 4.6, "effective_density_of_valence_states_at_300_K_per_cm3": 2.5e+20, "valence_top_at": "Γ", "distance_to_the_next_valence_band_of_its_spin_eV": 0.0, "distance_to_the_valence_top_of_the_other_spin_eV": 0.01}, "ground_state": {"method": "r²SCAN+rVV10", "program": "dft", "energy_above_hull_meV_per_atom": 0, "magnetic_order": "ferromagnetic", "kind_of_order_is_decided_in_this_method": false}, "notes_on_the_results": {"notes": ["Electrons, whose edge lies at Γ: 380 mₑ in all directions. Their density-of-states mass, that of one band with both spins which would hold as many carriers as all their valleys do, is 26.4 mₑ. At the edge's own wavevector, the next band of its spin lies 0.06 eV higher. Among the states within 0.1 eV of the edge, that vertical distance falls to about 0.04 eV. The other spin's edge lies about 0.70 eV higher.", "Three bands of one spin meet at the valence top, to within 5 meV.", "HSE06 puts the conduction bottom in the other spin, so the electrons' masses may differ from these.", "The conduction bottom is probably gadolinium's empty 4f level, as it chiefly was in 161 of the 162 similar crystals with such heavy electrons whose edges we analysed. The electrons' masses then depend strongly on where that level falls, and in one repeat a second code's was nearly three times as heavy.", "The remaining notes are on the crystal's structure and ground state.", "The magnetic order is undecided, since the lowest states are too close to rank with confidence. The spins lie 8.4 Å or more apart and hardly couple, so they would be paramagnetic at all but the lowest temperatures."]}, "run_times": {"this_property": ["r²SCAN+rVV10 single point with band energies, 6 runs (10 atoms, 128 k-points, spin-polarised): from 26 s (bands at 10 k-points) to 2.8 min (bands at 320 k-points) on 16 vCPUs, summing to 8.7 min.", "r²SCAN+rVV10 single point with band energies (10 atoms, 128 k-points, bands at 1 k-point, spin-polarised): 2.6 min on 4 vCPUs (Intel Xeon).", "BoltzTraP2, band interpolation and Boltzmann transport (10 atoms, 19 bands, 253 irreducible k-points): 11 s on 4 vCPUs (AMD EPYC).", "Together these used 2.5 vCPU-hours."]}}